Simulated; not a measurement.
{"formula": "Nb3PdAu", "space_group": "I4mm", "property": "orbital make-up of the electronic states", "method": {"name": "r²SCAN, with Löwdin's projections of the states", "program": "our DFT code", "known_error": "In our tests on 61 crystals, our DFT code and VASP agreed within 0.05 eV on a centre and 1 point on a share nine times in ten, but another choice of orbitals often changes a share by 10 to 60% of itself, and typically moves a centre by 0.1 eV, or by 0.3 for an early metal's d and 0.7 for a metal's p."}, "notes": ["Our DFT code projects the states on free atoms' orbitals, made orthogonal by Löwdin's method, and our own script averages over energy, so counts and shares are approximate.", "A shell's centre is the mean energy of the middle 80% of its filled states, over all its element's atoms, and its marks are the means around their 10% and 90% points. Its count includes its share of the bonds, so a formally empty shell has one too.", "Energies are from the Fermi level, and states are counted down to −12 eV, or −17 for Nb 4d. A shell may have gaps between its marks, so its centre is a mean and needn't be a level. Weight in a distant band can pull a mark far out, and the centre too.", "Densities of states are of both spins, and are converged to about 5%, except beside narrow peaks and in dips. Those at the Fermi level are averaged over about 0.1 eV, so beside a steep edge they take in its tail.", "The rest of the states lies in shells that aren't named, such as most elements' outer s, or in no orbital, as between the atoms. Most metals' empty p shells aren't projected on, so their neighbours' counts and shares take in part of that weight.", "These states are calculated without spin–orbit coupling, which would split Au 5d."], "values": {"filled_shells": {"Nb 4d": {"electrons_per_atom": 4.2, "centre_eV": -2.01, "lower_mark_eV": -4.6, "upper_mark_eV": -0.5}, "Pd 4d": {"electrons_per_atom": 9.2, "centre_eV": -3.35, "lower_mark_eV": -5.3, "upper_mark_eV": -1.7}, "Au 5d": {"electrons_per_atom": 9.5, "centre_eV": -5.14, "lower_mark_eV": -6.1, "upper_mark_eV": -2.8}}, "states_at_the_fermi_level_per_eV_per_atom": 0.52, "mean_states_per_eV_per_atom_in_ranges_from_the_fermi_level": {"−1.5 to 0 eV": 0.93, "−0.3 to 0 eV": 0.64, "0 to 0.3 eV": 0.77, "0 to 1.5 eV": 0.64}, "shares_at_the_fermi_level_percent": {"Nb 4d": 73, "Pd 4d": 7, "Au 5d": 3, "the rest": 17}, "states_at_the_fermi_level_per_eV_per_atom_of_its_element": {"Nb 4d": 0.62, "Pd 4d": 0.18, "Au 5d": 0.089}}, "structure": {"cell": {"a": 3.352, "c": 15.334}, "sites": [["Nb", "2a", 0, 0, 0], ["Nb", "2a", 0, 0, 0.2051], ["Nb", "2a", 0, 0, 0.6007], ["Pd", "2a", 0, 0, 0.7979], ["Au", "2a", 0, 0, 0.3992]], "relaxed_in": "r²SCAN", "starting_structure": "a guess, made by putting other elements into another crystal's structure, and relaxing or resizing it with learned potentials"}, "ground_state": {"method": "r²SCAN", "program": "our DFT code", "energy_above_hull_meV_per_atom": 0, "magnetic_order": "none"}, "notes_on_the_results": {"notes": ["Within 1.5 eV of the Fermi level the density of states, per eV and atom and averaged over about 0.1 eV, is highest (1.23) at the lower end of that range. Within 1.5 eV of the Fermi level it is lowest (0.31) at +0.65 eV."]}, "run_times": {"this_property": ["Our DFT code, r²SCAN single point with density of states (5 atoms, 11×11×11 k-mesh, 20×20×20 k-mesh for the density of states): 30 s on 16 vCPUs (AMD EPYC)."]}}